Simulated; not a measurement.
{"series": "Pairs of an interstitial H with a defect on a site of B in zinc-blende BAs, at the charge -2", "what_changes": "the partner", "about": "These values are gathered from the members' own records, and the series may have further members that aren't given here. A pair of members is compared in the methods that have both. The methods disagree on it if two put it in opposite orders, each by more than any stated margin, and it's otherwise too close to tell if one is within that margin. Signs are counted likewise. A percentage is null where the mean size is within the margin. Agreement between methods doesn't show that they're right.", "quantities": [{"quantity": "the relaxation volume with the Fermi level tied to the valence band's edge, in Å³", "methods_and_checks": ["Plane-wave PAW DFT, from supercells' stresses, with each method on its own lattice. Against measurements, and as a share of their mean size, HSE06 missed the volumes of 12 dopants in Si, Ge, GaAs and diamond by 20% on average, the pressure shifts of 16 levels in Si, Ge, GaAs and InP by 19%, and the traceless dipoles of 6 defects in Si and diamond by 26%, with every clear sign right. Most of those levels' shifts are largely the band's own. No other host was checked, and so no oxide or nitride."], "members": [{"member": "Be on a site of B", "note": "In the search this pair lay above its separated parts at every Fermi level, so it isn't bound, and would last only while they can't move.", "HSE06": 11.8, "DD-r²SCAN": 12.1, "r²SCAN": 12.1}, {"member": "a vacancy of B", "HSE06": 2.4, "DD-r²SCAN": 2.6, "HSEsol": 1.9}], "agreement": {"margin": 0.7, "all methods": {"on_each_member's_sign": {"agree": 2, "disagree": 0}, "on_each_pair's_order": {"agree": 1, "disagree": 0}}, "DD-r²SCAN against HSE06": {"on_each_member's_sign": {"agree": 2, "disagree": 0}, "on_each_pair's_order": {"agree": 1, "disagree": 0}, "mean_difference": 0.25, "mean_absolute_difference_as_percent_of_the_mean_size": 3.5, "mean_absolute_difference_in_changes_between_members_as_percent_of_their_mean_size": 1.1}}}]}